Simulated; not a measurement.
{"formula": "SrSc5In3", "space_group": "P6_3/mcm", "property": "magnetic ordering temperature, exchange couplings and magnons", "method": {"name": "r²SCAN linear response, with a classical Monte Carlo", "program": "The DFT code and UppASD 6.0.2"}, "notes": ["The spins are turned slightly, with all the electrons free to relax, and the energy is mapped on E = −Σ J e·e over pairs of unit vectors, so a positive J favours parallel spins.", "The Curie–Weiss temperature is much rougher than an ordering temperature, and can have the wrong sign where couplings compete.", "A coupling's neighbours are the number of such pairs that an atom of its first site has, on average.", "An element's sites are numbered as they come in the structure.", "The remaining notes are on the crystal's structure and ground state.", "r²SCAN can give a metal moments that are too large, or that the real one lacks, and can choose the wrong order."], "caution": "Some of these results are doubtful; see the notes after them.", "values": {"curie_temperature_K": 111, "mean_field_temperature_K": 201, "curie_weiss_temperature_K": 201, "model_keeps_the_order": true, "magnon_bandwidth_meV": 236, "mean_spins_with_what_they_induce_μB": {"Sc1": 0.9}, "chief_couplings": [{"pair": "Sc1–Sc1", "distance_Å": 3.26, "neighbours": 2, "J_meV": 19.1}, {"pair": "Sc1–Sc1", "distance_Å": 5.15, "neighbours": 3, "J_meV": 5.3}, {"pair": "Sc1–Sc1", "distance_Å": 6.09, "neighbours": 6, "J_meV": 1.2}, {"pair": "Sc1–Sc1", "distance_Å": 6.52, "neighbours": 2, "J_meV": -4.1}, {"pair": "Sc1–Sc1", "distance_Å": 8.3, "neighbours": 6, "J_meV": -0.7}, {"pair": "Sc1–Sc1", "distance_Å": 9.77, "neighbours": 2, "J_meV": 1.8}]}, "structure": {"cell": {"a": 8.913, "c": 6.516}, "sites": [["Sc", "4d", "1/3", "2/3", 0], ["Sc", "6g", 0.3398, 0, 0.25], ["Sr", "2b", 0, 0, 0], ["In", "6g", 0.6608, 0, 0.25]], "relaxed_in": "r²SCAN", "starting_structure": "a guess, made by putting other elements into a known structure and scaling its cell"}, "ground_state": {"method": "r²SCAN", "program": "dft", "energy_above_hull_meV_per_atom": 108, "magnetic_order": "ferromagnetic", "kind_of_order_is_decided_in_this_method": false}, "notes_on_the_results": {"notes": ["In this calculation it is a metal. The moment on Sc2 (0.24 μB) counts as induced, and not as a spin. Induced moments are by Hirshfeld's partitioning.", "All of one atom's couplings add up to: Sc1 +52.1 meV. The model fades them out between 12 and 24 Å, and each sum is of the faded ones, though the chief couplings are given whole.", "In the model this order is stable against every small turn, so no spiral, canting or other order lies lower.", "Moments this small change their size as they turn, which the model leaves out, so the temperatures may be wrong by a factor of two or more.", "The magnons are from linear spin-wave theory without anisotropy, and the stiffness D of ħω = Dq² is 191 meV Å², the geometric mean of three principal values that run from 110 to 560. That is an exchange stiffness A of 0.62 pJ/m. But the long waves depend too much on distant couplings for that to be given as a value. The higher magnons would be broadened by the electrons' spin flips. The model holds these small moments at a fixed size, so its magnons may be far off.", "The response is on a k-mesh of 288 points, with a smearing of 0.1 eV.", "A metal's distant couplings converge slowly. In our test on 142 metals of up to 16 atoms, by the force theorem, a k-mesh 1.5 times as fine, with the couplings faded out by 36 Å, changed the mean-field temperature by a median 1%. It changed those stiffnesses and magnon speeds that we would give as values by a median 3%, and one in ten by over 14%, and it reversed the order's stability against small turns in 9 of the metals.", "The remaining notes are on the crystal's structure and ground state.", "The magnetic order is undecided, since the lowest states are too close to rank with confidence."]}, "run_times": {"this_property": ["r²SCAN single point (18 atoms, 36 k-points, spin-polarised, light settings): 29 s on 4 vCPUs (Intel Xeon).", "r²SCAN single point with exchange couplings (18 atoms, 288 k-points, spin-polarised): 19 min on 16 vCPUs (Intel Xeon).", "UppASD, classical Heisenberg Monte Carlo temperature scan with the model's ground state and spin waves (4 spins and 1,030 couplings per cell, supercells of some thousands of spins): 6.1 min on 2 vCPUs (AMD EPYC).", "Together these used 5.4 vCPU-hours."]}}